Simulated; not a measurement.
{"property": "local vibrational modes of a defect", "host": "wurtzite ZnO", "formula": "ZnO", "defect": "Ga on a site of Zn paired with Na on a site of Zn", "symbol": "Ga_Zn–Na_Zn", "charge": "0", "space_group_of_the_host": "P6_3mc", "series": ["Local modes of Na on a site of Zn paired with another defect, in wurtzite ZnO", "Local modes of Ga_Zn–Na_Zn in wurtzite ZnO, by charge", "Local modes of Ga_Zn–Na_Zn(0) across hosts"], "method": "Every value is calculated by DFT, and not measured, in the plane-wave PAW program VASP 6.6.1, and is in the meta-GGA r²SCAN unless it's under another method's name. The cell has 72 sites, on the lattice of r²SCAN in our DFT code, with one mean-value k-point, a cutoff of 500 eV and the PAW files Ga_d_GW, Na_pv, O_GW_new and Zn_GW. Each run began with a rough one in PBEsol. The form and spin that it starts from were the lowest at this charge in HSE06, in a search of many sites, shapes and spins in our DFT code, on an earlier build, in which this charge is stable for some Fermi levels. That leaves out states whose carrier spreads into the host's bands. Such a search misses a lower form in about 4% of cases. r²SCAN relaxed that start, and moved the light atom (Na#1) by ±0.02 Å along three axes. The other force constants began as the perfect supercell's in r²SCAN, with guessed springs for new bonds. Those that a local mode needs were then calculated, by further moves along it, until at least 95% of it lay along calculated moves. That analysis is by our own code. To compare methods, the screened hybrid HSE06 and the GGAs PBEsol and RPBE were each set to relax the defect in that cell, and to move it there along the highest of those modes, up to three (only the highest of a degenerate set), allowing for a small change in their shape. All keep that one lattice. Each method's own would change its values. There is no dispersion term, spin–orbit coupling, temperature or zero-point expansion of the lattice.", "lab_check": "For modes of heavier atoms, r²SCAN passed a check against 45 measured lines in semiconductors, with none in an oxide. It found no mode for one. Its harmonic values of the rest were 2.0% off on average and 9% at worst, and its changes between defects in one host were 8% off, with the right sign in 269 of the 270 that were over 3%. HSE06 was about 2% off, and PBEsol and RPBE 3 to 4% too low. Over both H and heavier atoms, 45 isotope shifts were 4.6% off. Most of the measured lines were read in abstracts, reviews and tables, and no mode in a gap of the host's bands was among them.", "known_error": "In 95 defects in oxides, nitrides and other crystals with wide gaps, a cell of about twice this size changed local modes by 0.5% on average and 2.6% at most, but for one that relaxed otherwise. A 2×2×2 k-mesh changed those of about 120 defects by 0.2% on average and 3% at most. Harder PAW files at 950 eV changed 115 defects' modes by 0.5% on average and 7% at most. Moving every atom changed three defects' by at most 0.2%. A mode near a band's edge can count as local in one cell and not in another, and one can be missed if it's weakly localised, above all in a gap, or if it lies mostly on a displaced neighbour. Under 1,000 cm⁻¹ HSE06's values, which come from its forces, are now and then rough. ", "definitions": "A local mode here lies outside the perfect crystal's phonon bands (over 1% above their top, or in a gap and 2.5% clear of them), and has at least 30% of its kinetic energy on the light atoms and their neighbours. The defect's other atoms may have modes of their own, which are given apart, and only where they were calculated and lie over 2% above the bands. The point group is that of the atoms within about 3 Å of the defect, to 0.05 Å. Modes that it makes degenerate are given as one, at their mean, since the cell's shape and its k-points can split them, and can lower the point group too. Wavenumbers are harmonic unless they're called anharmonic, and are for each element's commonest isotope. Whether a mode shows in infrared absorption or Raman scattering isn't calculated. A light atom's force constants and own wavenumbers are with every other atom held, along its three principal axes, and aren't lines of a spectrum. Its quartiles are those of the wavenumbers among which its kinetic energy along that axis is shared once all atoms move. Inside the host's bands these are rough, since they rest mostly on the perfect crystal's force constants, and are no sharp lines. A small v is a vacancy.", "structure_in_r²SCAN": {"shape": "One Ga lies on a 4-fold site of Zn, with 4 O at 1.83 to 1.88 Å. One Na lies on a 4-fold site of Zn, with 4 O at 2.16 to 2.20 Å. Those two atoms are 3.29 Å apart.", "point_group": "C1", "atoms_Å": {"Na#1": "0.000 0.000 0.000", "O#2": "1.772 -1.041 -0.678", "O#3": "-0.027 2.062 -0.677", "O#4": "-0.031 0.010 2.188", "O#5": "-1.874 -0.976 -0.628", "Ga#6": "-3.286 -0.011 0.022", "O#7": "-3.269 0.004 1.903", "O#8": "-4.837 -0.882 -0.567"}, "largest_force_left_eV/Å": 0.009}, "electrons_in_r²SCAN": {"net_spin_μB": 0, "least_gap_within_one_spin_at_the_k_point_eV": 2.32, "energies_of_other_net_spins_above_it_unrelaxed_eV": {"2 μB": 2.3}}, "top_of_the_host's_phonon_bands_in_r²SCAN": "584 cm⁻¹, from the force constants of a perfect cell of 140 sites. Those lack the long-range field of the longest longitudinal optical waves, which may lie higher, or in a gap. Without that field a gap among the optical bands can also close, and a mode in it then isn't listed.", "local_modes": [{"r²SCAN_wavenumber_cm⁻¹": 672, "degeneracy": 1, "lies": "15% above the host's phonon bands", "motion": "It's mostly a motion of other atoms, with under a tenth of its kinetic energy on Na#1.", "shares_of_its_kinetic_energy": {"O#5": 0.79, "Ga#6": 0.07, "O#8": 0.05, "O#7": 0.02}, "moves_for_a_longest_of_1": {"O#2": "0.04 0.04 0.02", "O#3": "-0.05 0.01 0.02", "O#5": "-0.73 0.58 0.36", "Ga#6": "0.10 -0.09 -0.06", "O#7": "0.01 -0.01 -0.17", "O#8": "0.22 0.09 0.06"}, "changes_of_bonds_with_those_moves": {"Na#1–O#5": 0.28}, "isotopes_in_r²SCAN": [{"change": "¹⁸O in place of ¹⁶O at O#5", "wavenumber_cm⁻¹": 643, "shift_cm⁻¹": -28.6}], "by_method_cm⁻¹": {"r²SCAN": 672, "HSE06": 681, "PBEsol": 646, "RPBE": 657}, "methods'_range_as_%_of_their_mean": 5.2}, {"r²SCAN_wavenumber_cm⁻¹": 598, "degeneracy": 1, "lies": "2% above the host's phonon bands, but so near them that the longest longitudinal optical waves, which the cell lacks, may reach it", "motion": "It's mostly a motion of other atoms, with under a tenth of its kinetic energy on Na#1.", "shares_of_its_kinetic_energy": {"O#7": 0.2, "O#3": 0.17, "O#2": 0.12, "O#4": 0.07, "O#8": 0.06, "Ga#6": 0.04}, "moves_for_a_longest_of_1": {"O#2": "-0.34 -0.69 0.14", "O#3": "-0.80 0.20 0.40", "O#4": "0.52 0.30 -0.05", "Ga#6": "0.07 0.02 0.20", "O#7": "-0.02 0.02 -1.00", "O#8": "-0.47 -0.19 -0.12"}, "by_method_cm⁻¹": {"r²SCAN": 598, "HSE06": 609, "PBEsol": 578, "RPBE": 590}, "methods'_range_as_%_of_their_mean": 5.2}, {"r²SCAN_wavenumber_cm⁻¹": 596, "degeneracy": 1, "lies": "2% above the host's phonon bands, but so near them that the longest longitudinal optical waves, which the cell lacks, may reach it", "motion": "It's mostly a motion of other atoms, with under a tenth of its kinetic energy on Na#1.", "shares_of_its_kinetic_energy": {"O#4": 0.28, "O#2": 0.2, "O#8": 0.06, "O#7": 0.04, "O#3": 0.03, "Ga#6": 0.02}, "moves_for_a_longest_of_1": {"O#2": "-0.42 -0.73 -0.07", "O#3": "-0.26 -0.07 -0.21", "O#4": "-0.66 -0.75 0.06", "O#5": "-0.09 0.05 0.12", "Ga#6": "0.08 0.08 -0.07", "O#7": "0.11 -0.05 0.37", "O#8": "-0.40 -0.22 -0.13"}, "by_method_cm⁻¹": {"r²SCAN": 596, "HSE06": 607, "PBEsol": 577, "RPBE": 589}, "methods'_range_as_%_of_their_mean": 5.1}], "modes_above_the_bands_on_the_defect's_other_atoms": [{"r²SCAN_wavenumber_cm⁻¹": 615, "atom_with_the_largest_share": "O (39%), 4.9 Å from the nearest light atom, with Ga at 1.87 Å, Zn at 2.01 Å, Zn at 2.02 Å and Zn at 2.03 Å"}, {"r²SCAN_wavenumber_cm⁻¹": 605, "atom_with_the_largest_share": "O (26%), 3.8 Å from the nearest light atom, with Ga at 1.88 Å, Zn at 2.02 Å, Zn at 2.03 Å and Zn at 2.05 Å"}], "light_atoms_in_r²SCAN": [{"atom": "Na#1", "neighbours_Å": {"O#2": 2.164, "O#3": 2.17, "O#4": 2.189, "O#5": 2.205}, "principal_axes": [{"axis": "-0.78 0.62 0.11", "force_constant_eV/Å²": 7.57, "own_wavenumber_cm⁻¹": 299, "quartiles_cm⁻¹": [190, 270, 400]}, {"axis": "0.48 0.70 -0.53", "force_constant_eV/Å²": 6.7, "own_wavenumber_cm⁻¹": 282, "quartiles_cm⁻¹": [180, 260, 290]}, {"axis": "0.41 0.36 0.84", "force_constant_eV/Å²": 6.04, "own_wavenumber_cm⁻¹": 267, "quartiles_cm⁻¹": [170, 250, 290]}]}], "bonds_by_method_Å": {"mean from Na#1 to O#2, O#3, O#4 and O#5": {"r²SCAN": 2.182, "HSE06": 2.183, "PBEsol": 2.193, "RPBE": 2.164}}, "host_crystal": {"primitive_cell_Å": ["3.2354 0.0000 0.0000", "-1.6177 2.8020 0.0000", "0.0000 0.0000 5.2115"], "supercell_matrices": {"72 sites": [[-1, -3, -1], [1, 3, -1], [3, 0, -1]]}}, "run_times": ["r²SCAN relaxation, force constants and local modes, in VASP, in the small cell (72 atoms): 16,491 s on 16 vCPUs (AMD EPYC).", "HSE06 relaxation and displacements, in VASP, in the small cell (72 atoms): 3,631 s on 32 vCPUs (AMD EPYC).", "PBEsol relaxation and displacements, in VASP, in the small cell (72 atoms): 766 s on 16 vCPUs (Intel Xeon).", "RPBE relaxation and displacements, in VASP, in the small cell (72 atoms): 1,076 s on 16 vCPUs (Intel Xeon).", "r²SCAN single point at another spin, in VASP, in the small cell (72 atoms): 309 s on 16 vCPUs (AMD EPYC)."]}